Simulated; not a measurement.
{"property": "local vibrational modes of a defect", "host": "3C-SiC", "formula": "SiC", "defect": "an interstitial Si", "symbol": "Si_i", "charge": "+3", "space_group_of_the_host": "F-43m", "series": ["Local modes of an interstitial atom in 3C-SiC", "Local modes of Si_i in 3C-SiC, by charge", "Local modes of Si_i(+3) across hosts"], "method": "Every value is calculated by DFT, and not measured, in the plane-wave PAW program VASP 6.6.1, and is in the meta-GGA r²SCAN unless it's under another method's name. The cell has 90 sites, on the lattice of r²SCAN in our DFT code, with one mean-value k-point, a cutoff of 500 eV and the PAW files C_GW_new and Si. Its charge has a uniform background, and its forces no correction for that. Each run began with a rough one in PBEsol, from neutral atoms, whose mismatch in charge can set off a BRMIX warning there. The form and spin that it starts from were the lowest at this charge in HSE06, in a search of many sites, shapes and spins in our DFT code, in which this charge is stable for some Fermi levels. That leaves out states whose carrier spreads into the host's bands. Such a search misses a lower form in about 4% of cases. r²SCAN relaxed that start, and moved the light atom (Si#1) by ±0.02 Å along three axes. The other force constants began as the perfect supercell's in r²SCAN, with guessed springs for new bonds. Those that a local mode needs were then calculated, by further moves along it, until at least 95% of it lay along calculated moves. That analysis is by our own code. To compare methods, the screened hybrid HSE06 and the GGAs PBEsol and RPBE were each set to relax the defect in that cell, and to move one light atom there along its stiffest axis. All keep that one lattice. Each method's own would change its values. There is no dispersion term, spin–orbit coupling, temperature or zero-point expansion of the lattice.", "lab_check": "For modes of heavier atoms, r²SCAN passed a check against 45 measured lines in semiconductors, with none in an oxide. It found no mode for one. Its harmonic values of the rest were 2.0% off on average and 9% at worst, and its changes between defects in one host were 8% off, with the right sign in 269 of the 270 that were over 3%. HSE06 was about 2% off, and PBEsol and RPBE 3 to 4% too low. Over both H and heavier atoms, 45 isotope shifts were 4.6% off. Most of the measured lines were read in abstracts, reviews and tables, and no mode in a gap of the host's bands was among them.", "known_error": "In 95 defects in oxides, nitrides and other crystals with wide gaps, a cell of about twice this size changed local modes by 0.5% on average and 2.6% at most, but for one that relaxed otherwise. A 2×2×2 k-mesh changed those of about 120 defects by 0.2% on average and 3% at most. Harder PAW files at 950 eV changed 115 defects' modes by 0.5% on average and 7% at most. Moving every atom changed three defects' by at most 0.2%. A mode near a band's edge can count as local in one cell and not in another, and one can be missed if it's weakly localised, above all in a gap, or if it lies mostly on a displaced neighbour. Under 1,000 cm⁻¹ HSE06's values, which come from its forces, are now and then rough. ", "definitions": "A local mode here lies outside the perfect crystal's phonon bands (over 1% above their top, or in a gap and 2.5% clear of them), and has at least 30% of its kinetic energy on the light atoms and their neighbours. The defect's other atoms may have modes of their own, which are given apart, and only where they were calculated and lie over 2% above the bands. The point group is that of the atoms within about 3 Å of the defect, to 0.05 Å. Modes that it makes degenerate are given as one, at their mean, since the cell's shape and its k-points can split them, and can lower the point group too. Wavenumbers are harmonic unless they're called anharmonic, and are for each element's commonest isotope. Whether a mode shows in infrared absorption or Raman scattering isn't calculated. A light atom's force constants and own wavenumbers are with every other atom held, along its three principal axes, and aren't lines of a spectrum. Its quartiles are those of the wavenumbers among which its kinetic energy along that axis is shared once all atoms move. Inside the host's bands these are rough, since they rest mostly on the perfect crystal's force constants, and are no sharp lines. A small v is a vacancy.", "notes": ["In r²SCAN an empty level lies only 0.16 eV above a filled one of the same spin, which can soften its modes too much."], "structure_in_r²SCAN": {"shape": "One Si lies between the sites, with 4 C at 1.83 Å and 6 Si at 2.38 to 2.39 Å.", "point_group": "Td", "atoms_Å": {"Si#1": "0.000 0.000 0.000", "C#2": "-1.056 1.057 1.054", "C#3": "1.056 -1.058 1.055", "C#4": "-1.057 -1.057 -1.056", "C#5": "1.055 1.057 -1.059", "Si#6": "0.003 0.000 2.380", "Si#7": "-0.002 -0.002 -2.381", "Si#8": "0.003 2.386 -0.004", "Si#9": "-0.001 -2.385 -0.003", "Si#10": "2.389 0.002 -0.002", "Si#11": "-2.391 0.000 -0.001"}, "largest_force_left_eV/Å": 0.003}, "electrons_in_r²SCAN": {"net_spin_μB": 1, "least_gap_within_one_spin_at_the_k_point_eV": 0.16, "energies_of_other_net_spins_above_it_unrelaxed_eV": {"3 μB": 2.64}}, "top_of_the_host's_phonon_bands_in_r²SCAN": "965 cm⁻¹, from the force constants of a perfect cell of 216 sites. Those lack the long-range field of the longest longitudinal optical waves, which may lie higher, or in a gap. Without that field a gap among the optical bands can also close, and a mode in it then isn't listed.", "local_modes": "In r²SCAN none was found about Si#1, whose motion is shared among the host's own modes, or only weakly localised.", "light_atoms_in_r²SCAN": [{"atom": "Si#1", "neighbours_Å": {"C#2": 1.828, "C#3": 1.829, "C#4": 1.83, "C#5": 1.831, "Si#6": 2.38, "Si#7": 2.381, "Si#9": 2.385, "Si#8": 2.386, "Si#10": 2.389, "Si#11": 2.391}, "principal_axes": [{"axis": "0.02 -0.05 1.00", "force_constant_eV/Å²": 31.4, "own_wavenumber_cm⁻¹": 552, "quartiles_cm⁻¹": [300, 440, 610]}, {"axis": "-0.07 1.00 0.05", "force_constant_eV/Å²": 29.5, "own_wavenumber_cm⁻¹": 535, "quartiles_cm⁻¹": [330, 410, 610]}, {"axis": "1.00 0.07 -0.01", "force_constant_eV/Å²": 25.5, "own_wavenumber_cm⁻¹": 498, "quartiles_cm⁻¹": [300, 400, 470]}]}], "own_wavenumber_of_Si#1_along_its_stiffest_axis": {"by_method_cm⁻¹": {"r²SCAN": 552, "HSE06": 556, "PBEsol": 545, "RPBE": 546}, "methods'_range_as_%_of_their_mean": 2.0}, "bonds_by_method_Å": {"mean from Si#1 to C#2, C#3, C#4 and C#5": {"r²SCAN": 1.83, "HSE06": 1.828, "PBEsol": 1.833, "RPBE": 1.836}}, "host_crystal": {"primitive_cell_Å": ["2.1783 -2.1783 0.0000", "-2.1783 0.0000 -2.1783", "2.1783 2.1783 0.0000"], "supercell_matrices": {"90 sites": [[1, 2, 4], [-1, 3, 1], [-4, -3, -2]]}}, "run_times": ["r²SCAN relaxation, force constants and local modes, in VASP, in the small cell (91 atoms): 2,190 s on 16 vCPUs (Intel Xeon).", "HSE06 relaxation and displacements, in VASP, in the small cell (91 atoms): 1,023 s on 32 vCPUs (AMD EPYC).", "PBEsol relaxation and displacements, in VASP, in the small cell (91 atoms): 205 s on 16 vCPUs (AMD EPYC).", "RPBE relaxation and displacements, in VASP, in the small cell (91 atoms): 242 s on 16 vCPUs (AMD EPYC).", "r²SCAN single point at another spin, in VASP, in the small cell (91 atoms): 102 s on 16 vCPUs (AMD EPYC)."]}